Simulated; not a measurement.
{"formula": "Mn2Pd8S", "space_group": "P4/mmm", "property": "magnetocrystalline anisotropy and orbital moments", "method": {"name": "r²SCAN with spin–orbit coupling, in the projected form, by second variation, summed by tetrahedra", "program": "dft", "known_error": "On 20 ferromagnetic metals in our tests, given their measured structures and orders, it had the measured easy direction for 16 and the anisotropy constant within a factor of two for 10, but another order can reverse its sign. r²SCAN has no unique form for spins that can tilt. On 60 random magnets with small cells, in the DFT code but with smearing, older PAW data and coarser k-meshes, the spin–orbit part in its multicollinear form, which we trust less, differed from the projected form's by a median of 21%, and had the other sign for 6. In the projected form, second variation came within 10% of self-consistent runs for 56 of the 58 of those that had both."}, "notes": ["The anisotropy is for 0 K, and includes the dipolar energy. We haven't tested the orbital moments against measurements.", "An element's sites are numbered as they come in the structure.", "The remaining notes are on the crystal's structure and ground state.", "r²SCAN can give a metal moments that are too large, or that the real one lacks, and can choose the wrong order."], "caution": "Some of these results are doubtful; see the notes after them.", "values": {"anisotropy_constant_MJ_per_m3": 0.056, "anisotropy_energy_meV_per_magnetic_atom": 0.029, "easy_axis": "c", "direction_is_clear_of_the_k_point_error": false, "spin_magnetisation_T": 0.64, "orbital_moments_μB": {"spins along c": {"Mn": 0.014, "Pd1": 0.004, "Pd2": 0.007}, "spins along a": {"Mn": 0.013, "Pd1": 0.002, "Pd2": 0.006}}}, "structure": {"cell": {"a": 3.922, "c": 10.745}, "sites": [["Mn", "2g", 0, 0, 0.3227], ["Pd", "2e", 0, 0.5, 0.5], ["Pd", "2h", 0.5, 0.5, 0.318], ["Pd", "4i", 0, 0.5, 0.1362], ["S", "1c", 0.5, 0.5, 0]], "relaxed_in": "r²SCAN", "starting_structure": "a guess, made by putting other elements into another crystal's structure, and relaxing or resizing it with learned potentials"}, "ground_state": {"method": "r²SCAN", "program": "dft", "energy_above_hull_meV_per_atom": 1, "magnetic_order": "ferromagnetic"}, "notes_on_the_results": {"notes": ["Spin–orbit coupling is added to the collinear state by second variation. In r²SCAN the spin moments within atomic spheres are Mn 4.20, Pd1 0.11, Pd2 0.11, Pd3 0.06 μB.", "The easy axis comes out as c. Spins at right angles to it, along a, cost 0.0287 meV per magnetic atom more, so K = 0.056 MJ/m³, to within about 0.050 from the k-points and how they are summed. K is too near its error, so which direction is easier isn't settled.", "In meV per magnetic atom, the energy along a less that along c is made of +0.0103 from spin–orbit coupling in second variation with smearing, +0.0514 from removing the smearing and −0.0330 from the dipolar fields between the atoms (without a sample's shape). Half the change in each element's spin–orbit energy is Mn +0.0219, Pd −0.0199, S −0.0052. That splits what two elements cause together equally between them, and would add up to the first part if second order were exact. Here the shares add up to −0.0032, which is far from it, so they are at best a rough guide to which element causes the anisotropy.", "Orbital moments are means over a site's atoms, projected on orthogonalised (Löwdin) atomic orbitals, in second variation, and positive where parallel to the atom's spin.", "The anisotropy field 2|K|/M would be 0.218 T and the hardness 0.41, but no field, magnetic hardness or energy product is given as a value, since K's sign isn't settled.", "The dipolar part is summed over the spin density of the run without spin–orbit coupling. It leaves out each atom's field on itself, taking an atom to be all the points that lie nearest to it.", "In its projected form, r²SCAN sees the spin density only along the direction that is being tested, so a tilt of the spins away from that direction has no exchange field.", "By the DFT code's own check, second variation's spin–orbit part may be off even in sign, through terms of higher order in the coupling or too coarse a k-mesh.", "The finest k-mesh has 7,776 points. The directions' energies are summed on it by tetrahedra, which have no smearing but converge more slowly with the k-mesh. The density, the spin and orbital moments and the elements' shares have a Gaussian smearing of 0.1 eV. The PAW data and the cutoff, of 528 eV, are the defaults of the DFT code."]}, "run_times": {"this_property": ["r²SCAN single point (11 atoms, 288 k-points, spin-polarised): 18 s on 8 vCPUs (Intel Xeon).", "NumPy and SciPy, dipolar sum over the spin density: 5 s on 8 vCPUs (Intel Xeon).", "r²SCAN single point with force-theorem magnetic anisotropy, continued from the converged state, 2 runs (11 atoms, 288 k-points, spin-polarised): 3.8 min (2,304-point k-mesh for the non-self-consistent bands) and 7.4 min (7,776-point k-mesh for the non-self-consistent bands) on 8 vCPUs (Intel Xeon).", "Together these used 93 vCPU-minutes."]}}